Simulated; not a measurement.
{"material": "Fm-3m MgO(100) on Fm-3m CoO(100)", "family": "junctions of semiconductors and insulators", "design": {"substrate": "CoO", "film": "MgO", "fit": 1}, "method": "One abrupt interface between two stoichiometric slabs in vacuum, at 0 K, with the film strained to the substrate. Indices are on the axes of each space group's standard setting. Each crystal was relaxed beforehand in r²SCAN+rVV10 in VASP. The learned potential PET-MAD ranked its faces and endings, and with D3 chose the arrangement, and but for magnetic metals and some other magnets set the film's thinning and inner displacements and each slab's far face, which DFT holds as they are. r²SCAN+rVV10 in our DFT code (PAW, 480 eV, dipole correction) relaxed up to 6 Å on each side of the interface, and the same atoms of each slab alone, for up to three pairs of endings. The values are those of the pair with the highest work of separation less the cost of its two cuts, which is the potential's less what the bare slabs gain in DFT. Band edges are those of the unstrained bulk crystals in HSE06, plus any spin–orbit shift from r²SCAN in VASP, lined up by the atoms' potentials in each slab's middle, and followed to the interface along any field there.", "check_against_measurements": {"summary": "The valence offsets were compared with published measurements on 103 pairs, whatever face was measured, and the conduction offsets on 40, many of them derived from measured gaps. They were 0.91 and 0.93 eV off (root mean square). Half of the valence offsets were within 0.38 eV, but 19 missed by over 1 eV, and the worst by 3.9 eV. Sorted afterwards, those with a face that is said to be made neutral by a partly filled plane, or with a warning of a field, did no better than predicting no change, and those with a gap of over 6 eV were about 1.2 eV off. The work and the dipole are unchecked. About a fifth of the library was added after this comparison: most of its magnets, ordered alloys and semimetals, every crystal of over 24 atoms, and those with Pr, Nd or a noble gas.", "properties": {"valence offset": {"bar": "missed, with a mean error in a change of 0.92 eV, against a bar of 0.35 and 1.76 for predicting no change", "least_change_taken_as_resolved": "0.95 eV"}, "conduction offset": {"bar": "missed, with a mean error in a change of 0.70 eV, against a bar of 0.35 and 1.42 for predicting no change", "least_change_taken_as_resolved": "0.95 eV"}}}, "known_limit": "Our DFT code often warns that a k-mesh, which is shifted off Γ, lacks the crystal's symmetry. For 107 bulk crystals with that warning, the HSE06 gaps were within 0.1 eV of VASP's. Its effect on the slabs is untested.", "warnings": ["HSE06 can miss a magnet's gap by over 1 eV. It makes those of iron(III)'s and chromium(III)'s oxides too wide, and those of manganese(II)'s compounds too narrow.", "Nothing tests how far the two crystals would react in time, or whether this interface could be grown. Other faces, endings or oxygen contents can give very different values."], "caution": "Some of these results are doubtful; see the notes after them.", "substrate": {"formula": "CoO", "space_group": "Fm-3m", "lattice_lengths_A": [4.215, 4.215, 4.215], "face": "(100)", "cells_in_the_ending": 1, "outer_planes_before_relaxing": "Co₂O₂, Co₂O₂ at 2.1 Å", "on_the_relaxed_bare_face": "each element's outermost atom lies at a depth of 0.0 Å for O and 0.0 Å for Co", "space_group_note": "The group is that without the spins. The cell was relaxed in a magnetic order of lower symmetry.", "hse06_gap_eV": 3.61, "r2scan_rvv10_gap_without_spin_orbit_coupling_eV": 0.82, "spin_orbit_coupling_included": false, "bare_ionisation_energy_eV": 5.26, "bare_electron_affinity_eV": 1.65}, "film": {"formula": "MgO", "space_group": "Fm-3m", "lattice_lengths_A": [4.185, 4.185, 4.185], "face": "(100)", "cells_in_the_ending": 1, "outer_planes_before_relaxing": "MgO, MgO at 2.1 Å", "on_the_relaxed_bare_face": "each element's outermost atom lies at a depth of 0.0 Å for O and 0.0 Å for Mg", "note": "The lattice lengths are the unstrained crystal's, and the bare levels the strained film's.", "hse06_gap_eV": 6.69, "r2scan_rvv10_gap_without_spin_orbit_coupling_eV": 5.78, "spin_orbit_coupling_included": false, "bare_ionisation_energy_eV": 6.35, "bare_electron_affinity_eV": -0.35}, "fit": "2 cells of MgO(100) on 1 of CoO(100), with [011] along [011], in 17.8 Å² and 80 atoms; the film is strained by +0.8% and +0.7% in the plane and −0.2% along its normal", "values": {"valence_offset_eV": -1.93, "conduction_offset_eV": 1.15, "work_of_separation_J_per_m2": 2.48, "shortest_distance_across_A": 2.07, "interface_dipole_eV": -0.85, "alignment": "straddling (type I), with the lower conduction edge in CoO and the higher valence edge in CoO"}, "standard_errors": {}, "definitions": {"valence_offset_eV": "The film's valence edge less the substrate's.", "conduction_offset_eV": "The film's conduction edge less the substrate's.", "work_of_separation_J_per_m2": "The energy to part the interface into two relaxed slabs, with the film still strained.", "shortest_distance_across_A": "The shortest distance between an atom of the substrate and one of the film.", "interface_dipole_eV": "How far joining raises the film's levels against the substrate's, from where a common vacuum level puts them."}, "search": ["the learned potential PET-MAD, with D3's dispersion, relaxed 32 placings, and has a work of separation of 2.79 J/m² for this one", "CoO ends, before relaxing and in one cell of its face, in Co₂O₂, Co₂O₂ at 2.1 Å", "MgO ends, before relaxing and in one cell of its face, in MgO, MgO at 2.1 Å", "the potential has no spin, and was given Mg in place of Co"], "other_endings": [], "bonding": "shortest distance across 2.07 Å (Mg–O, the film's atom first); contacts within 1.17 times their covalent radii and 0.7 Å of both atoms' shortest: Mg–O 11.3 per nm² at 2.07 Å, O–Co 11.3 per nm² at 2.11 Å", "magnetism": ["bulk CoO is antiferromagnetic, with 2.6 µB on Co, which came lowest from 3 collinear starts in VASP's r²SCAN before it was relaxed; longer and non-collinear orders weren't tried, and the real crystal's may differ", "in our DFT code's spheres, which differ from VASP's, its magnetic atoms nearest the interface have 2.5 µB on Co, against 2.5 µB on Co at the bare face; inside the slab they have 2.5 µB on Co", "CoO's cells are counted as magnetic ones, and its slab's moments needn't cancel", "with spins started as in the bulk, the joined cell has 0.0 µB, and its parts 0.0"], "moments_of_the_structures_atoms_bohr_magnetons": [2.48, 0.04, -2.48, -0.04, 2.5, -0.02, -2.5, 0.02, 2.48, 0.0, -2.48, -0.0, 2.49, -0.0, -2.49, 0.0, 2.5, 0.0, -2.5, -0.0, 2.5, -0.0, -2.5, 0.0, 2.5, -0.0, -2.5, 0.0, 2.49, 0.0, -2.49, -0.0, 2.49, -0.0, -2.49, 0.0, 2.5, 0.0, -2.5, -0.0, 2.49, -0.05, -2.49, 0.05, 0.0, -0.0, 0.0, -0.0, -0.0, 0.0, 0.0, -0.0, -0.0, 0.0, -0.0, -0.0, -0.0, -0.0, 0.0, -0.0, -0.0, 0.04, -0.0, 0.0, 0.0, -0.0, 0.0, -0.0, -0.0, -0.0, 0.0, -0.0, 0.0, 0.0, 0.0, 0.0, -0.0, 0.0, 0.0, -0.04], "structure": {"cell_A": [[2.982, 0.0, 0.0], [0.0, 5.957, 0.0], [0.0, 0.0, 53.76]], "symbols": "Co O Co O Co O Co O Co O Co O Co O Co O Co O Co O Co O Co O Co O Co O Co O Co O Co O Co O Co O Co O Co O Co O Mg O Mg O Mg O Mg O Mg O Mg O Mg O Mg O Mg O Mg O Mg O Mg O Mg O Mg O Mg O Mg O Mg O Mg O", "substrate_atoms": 44, "positions_from_the_learned_potential_A": [[2.98, 2.95, 7.03], [1.49, 4.44, 7.01], [2.98, 5.93, 7.03], [1.49, 1.46, 7.01], [1.49, 4.44, 9.11], [2.98, 5.93, 9.13], [1.49, 1.46, 9.11], [2.98, 2.95, 9.12], [2.98, 5.93, 11.19], [1.49, 1.46, 11.21], [2.98, 2.95, 11.19], [1.49, 4.44, 11.21], [1.49, 1.46, 13.29], [2.98, 2.95, 13.29], [1.49, 4.44, 13.29], [2.98, 5.93, 13.29], [2.98, 2.96, 15.39], [1.49, 4.45, 15.39], [2.98, 5.93, 15.39], [1.49, 1.47, 15.39], [1.49, 4.45, 17.5], [2.98, 5.94, 17.5], [1.49, 1.47, 17.5], [2.98, 2.96, 17.5], [2.98, 5.94, 19.61], [1.49, 1.47, 19.61], [2.98, 2.96, 19.61], [1.49, 4.45, 19.61], [1.49, 1.48, 21.72], [2.98, 2.97, 21.72], [1.49, 4.46, 21.72], [2.98, 5.95, 21.72], [0.0, 2.97, 23.8], [1.49, 4.46, 23.8], [0.0, 5.95, 23.8], [1.49, 1.48, 23.8], [1.49, 4.46, 25.88], [0.0, 5.95, 25.88], [1.49, 1.48, 25.88], [0.0, 2.97, 25.88], [0.0, 5.95, 27.97], [1.49, 1.48, 27.96], [0.0, 2.97, 27.97], [1.49, 4.46, 27.96], [1.5, 1.48, 46.73], [0.01, 5.94, 46.75], [0.01, 5.94, 44.65], [1.5, 1.48, 44.64], [1.5, 4.46, 42.57], [0.01, 5.94, 42.55], [0.01, 5.95, 40.47], [1.5, 4.46, 40.47], [1.5, 1.48, 38.39], [0.01, 5.95, 38.39], [0.01, 5.95, 36.3], [1.5, 1.48, 36.3], [1.5, 1.48, 34.22], [0.01, 5.94, 34.21], [0.01, 5.94, 32.13], [1.5, 1.48, 32.13], [1.5, 1.48, 30.05], [0.0, 5.95, 30.05], [1.5, 4.46, 46.73], [0.01, 2.97, 46.75], [0.01, 2.97, 44.65], [1.5, 4.46, 44.64], [1.5, 1.48, 42.57], [0.01, 2.97, 42.55], [0.01, 2.97, 40.47], [1.5, 1.48, 40.47], [1.5, 4.46, 38.39], [0.01, 2.97, 38.39], [0.01, 2.97, 36.3], [1.5, 4.46, 36.3], [1.5, 4.46, 34.22], [0.01, 2.97, 34.21], [0.01, 2.97, 32.13], [1.5, 4.46, 32.13], [1.5, 4.46, 30.05], [0.0, 2.97, 30.05]], "relaxed_positions_A": [[2.98, 2.95, 7.03], [1.49, 4.44, 7.01], [2.98, 5.93, 7.03], [1.49, 1.46, 7.01], [1.49, 4.44, 9.11], [2.98, 5.93, 9.13], [1.49, 1.46, 9.11], [2.98, 2.95, 9.12], [2.98, 5.93, 11.19], [1.49, 1.46, 11.21], [2.98, 2.95, 11.19], [1.49, 4.44, 11.21], [1.49, 1.46, 13.29], [2.98, 2.95, 13.29], [1.49, 4.44, 13.29], [2.98, 5.93, 13.29], [2.98, 2.96, 15.39], [1.49, 4.45, 15.39], [2.98, 5.93, 15.39], [1.49, 1.47, 15.39], [1.49, 4.45, 17.5], [2.98, 5.94, 17.5], [1.49, 1.47, 17.5], [2.98, 2.96, 17.5], [2.98, 5.94, 19.61], [1.49, 1.47, 19.61], [2.98, 2.96, 19.61], [1.49, 4.45, 19.61], [1.49, 1.48, 21.72], [2.98, 2.97, 21.72], [1.49, 4.46, 21.72], [2.98, 5.95, 21.72], [0.0, 2.97, 23.8], [1.49, 4.46, 23.81], [0.0, 5.95, 23.8], [1.49, 1.48, 23.81], [1.49, 4.46, 25.9], [0.0, 5.94, 25.89], [1.49, 1.48, 25.9], [0.0, 2.97, 25.89], [0.0, 5.94, 27.97], [1.49, 1.47, 27.99], [0.0, 2.96, 27.97], [1.49, 4.45, 27.99], [1.49, 1.48, 46.77], [0.0, 5.95, 46.79], [0.0, 5.95, 44.69], [1.49, 1.48, 44.67], [1.49, 4.46, 42.61], [0.0, 5.95, 42.59], [0.01, 5.95, 40.51], [1.5, 4.46, 40.51], [1.5, 1.48, 38.42], [0.01, 5.95, 38.42], [0.01, 5.95, 36.34], [1.5, 1.48, 36.34], [1.5, 1.48, 34.24], [0.01, 5.95, 34.24], [0.01, 5.95, 32.16], [1.5, 1.48, 32.16], [1.5, 1.48, 30.06], [0.0, 5.95, 30.08], [1.49, 4.46, 46.77], [0.0, 2.97, 46.79], [0.0, 2.97, 44.69], [1.49, 4.46, 44.67], [1.49, 1.48, 42.61], [0.0, 2.97, 42.59], [0.01, 2.97, 40.51], [1.5, 1.48, 40.51], [1.5, 4.46, 38.42], [0.01, 2.97, 38.42], [0.01, 2.97, 36.34], [1.5, 4.46, 36.34], [1.5, 4.46, 34.24], [0.01, 2.97, 34.24], [0.01, 2.97, 32.16], [1.5, 4.46, 32.16], [1.5, 4.46, 30.06], [0.0, 2.97, 30.08]], "largest_force_eV_per_A": 0.049}, "notes_on_the_results": {"warnings": ["CoO's d shells can be filled in several ways of nearly equal energy, and no lower one was sought, in the bulk or in a slab. Its gap and the work are less sure for that."]}, "run_times": ["structure search with the learned potential PET-MAD and D3 (80 atoms): 108 s on 16 vCPUs (AMD EPYC).", "r²SCAN+rVV10 potentials and edges of a bulk crystal in our DFT code, 2 runs (2 to 4 atoms): 6 to 25 s each on 16 vCPUs (AMD EPYC, Intel Xeon).", "HSE06 band edges of a bulk crystal in our DFT code, 2 runs (2 to 4 atoms): 4 to 16 s each on 16 vCPUs (AMD EPYC, Intel Xeon).", "r²SCAN+rVV10 relaxation of a slab in our DFT code, 3 runs (36 to 80 atoms): 72 to 935 s each on 16 vCPUs (AMD EPYC, Intel Xeon).", "r²SCAN+rVV10 single point of a slab in our DFT code, 3 runs (36 to 80 atoms): 53 to 308 s each on 16 vCPUs (Intel Xeon)."]}